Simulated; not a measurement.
{"what_changes": "the metal's precursor", "about": "These values are gathered from the members' own records, and the series may have further members that aren't given here. A pair of members is compared in the methods that have both. The methods disagree on it if two put it in opposite orders, each by more than any stated margin, and it's otherwise too close to tell if one is within that margin. Signs are counted likewise. A percentage is null where the mean size is within the margin. Agreement between methods doesn't show that they're right.", "quantities": [{"quantity": "the lowest temperature at which the film grows, limited or not, in K", "methods_and_checks": ["Our own mean-field simulations of thermal ALD on one face of the film, every 25 °C from 50 to 650 °C, with rate constants from plane-wave DFT: rev-vdW-DF2's structures and vibrations, and each functional's single points. The model has only the film's own surface and buries free carbon only where a quantity says so, so it can miss the decomposition that ends a real window. It assumes that by-products never return, so that an uphill cycle can run, that a dose of Si or B limits itself, and that just one layer of a compound film can react in a cycle, and mixes freely. It also assumes that H and a co-reactant's own species don't crowd the precursor's, though in DFT's layers they do. Many windows rest on that, so a note gives rev-vdW-DF2's value with shared crowding where it differs. Each cycle has its own list of steps, whose choice can change a carbon-bearing precursor's growth hundreds of times, and decide whether there is any. A full layer can jam, since a step's products need their whole size in it, which can give a false lack of growth. Growth can be very sensitive to those sizes: making one residue 7% smaller cut one cycle's a hundredfold, and giving fragments that differ only in H their own sizes, in place of one, moved some onsets by over 200 K, in several functionals alike. Growth counts as the film's where it's near its composition, the precursor doesn't go on depositing with its residues, and no one foreign solid stays favoured, with over one atom a nm² of its foreign elements on the face, through all the doses (in unlimited growth, the precursor's) of the last cycle, or of most of the last ones where they swing. One usually is after some dose, so a real film may be impure. Growth doesn't count as self-limited where a longer dose of the precursor, or of a co-reactant with Al or Zn, was found to raise the deposit steeply, to several layers. All four functionals put every checked deposition from a halide, a carbonyl or RuO4 too far uphill, by about half of its enthalpy's mean size, so a lack of growth, or etching, may be false even where they agree. This model missed our pass mark against published processes (70% of each outcome right, and temperatures within 50 K, better than guessing their median and 75% in order). So did an earlier version, whose cases guided its changes. It ran at its own doses, on flat faces, and is fitted to no case, but wasn't built blind to any. Growth counted, self-limited or not, at any temperature that the paper tried, unless one foreign solid stayed favoured. The figures are rev-vdW-DF2's. Its new cases are too few for a pass. Of 6 processes that grew the metal, it grew it in 3, but all of those are just old cases with one more dose. In 6 that grew an oxide or a nitride, it grew no metal, but nothing else either. For 7 precursors, its temperatures of decomposition were a mean 219 K from the published ones (42% of the absolute temperature; +162 K with its sign), or 120 K (23%; +40 K) if their carbon can become graphite, against 85 K for guessing their median. Many of the published ones are only upper bounds, and one is disputed. On the old cases, which are no test of the changes, it grew the metal in 19 of the 24 that did (RPBE in 4, and rev-vdW-DF2 in 2 if every adsorbate crowds every other), and wrongly in 3 of the 11 that didn't. It was off by 78 K (16%; +58 K) in 18 lowest reported temperatures of growth, against 47 K for guessing, and by 267 K (50%; +255 K) in 8 of decomposition, or 126 K (24%; +37 K) with graphite, against 86 K. Temperatures outside 50 to 650 °C count as those ends, and without graphite 9 of the 15 precursors didn't decompose below 650 °C. Most of the processes that grew the metal burn the ligands of Ru, Rh or Ir, and none confirms the model's growth from a chloride, or of a silicide or an aluminide. The model also missed our pass mark on published processes for Co, Cu, Ni, Pt, W and four nitrides, with no silicide or aluminide among them. They were listed beforehand, but the model was then changed after runs on closely related cycles, and a few weren't calculated. In rev-vdW-DF2 it grew the metal in 13 of 15 that did (7 if every adsorbate crowds every other, and 4 in RPBE), though two of those were only a Cu precursor's own decomposition. The count stayed at 13 until more of nitrogen's steps were added, which made it 14, but that came after these results had been seen, so the gain is no test. It grew the metal in just 2 of 12 more that had been set aside as poorer tests. It grew a conducting nitride in 2 of 10 that did, and only from 450 °C. Of 28 that gave an oxide, another nitride or nothing, it wrongly grew the conductor in 11 (4 with that crowding), and nothing in 14. With O₂ or O₃ as the only co-reactant, all 12 processes of Co, Cu, Ni and W really gave oxides, but it gave the metal in 7. It was off by a mean 122 K (23% of the absolute temperature; +89 K with its sign) in 11 lowest reported temperatures of growth, most of all on the nitrides, against 79 K for guessing their median. In 11 temperatures of decomposition, many only bounds and none on Cu or Ni, it was off by 264 K (51%; +264 K), or 135 K (26%; +84 K) with graphite, against 66 K. Those figures count as 650 °C the 2 that didn't grow below that, and the 7 that didn't decompose (1 with graphite)."], "members": [{"member": "Rh(C2H4)2(acac)", "note": "None up to 923 K in RPBE. With shared crowding, 798 K. The cycles already deposit from 473 K in rev-vdW-DF2 (solid C) and 448 K in optB88-vdW (solid C), and only the favouring of that solid keeps this from counting. How much of it would form wasn't calculated. At 325 °C rev-vdW-DF2 favours solid C after Rh(C2H4)2(acac), by 0.66 eV an atom. The model keeps such atoms on top, for another dose to remove, so a real film may be less pure, or that solid. The precursor's carbon has no sink in the model's main runs, so any that stays shuts the face, and limits the growth by assumption. A lack of deposition by the precursor alone, or a window's upper end, is therefore no sign that it's stable. Near or below the simulated amounts of O*, DFT's layers rebuild the face or react, so their saturation is unsure, and a real face may go on reacting.", "rev-vdW-DF2": 498.0, "r²SCAN+rVV10": 523.0, "optB88-vdW": 473.0}, {"member": "Rh(C2H4)2Cp", "note": "With shared crowding, none. The cycles already deposit from 473 K in rev-vdW-DF2 (solid C) and 523 K in RPBE (solid C), and only the favouring of that solid keeps this from counting. How much of it would form wasn't calculated. At 325 °C rev-vdW-DF2 favours solid C after Rh(C2H4)2Cp, by 0.68 eV an atom. The model keeps such atoms on top, for another dose to remove, so a real film may be less pure, or that solid. As the precursor lands, a ligand already lets go of much of its hold on the metal, so its binding includes that, and its first barriers aren't those of the whole molecule. Whether a search finds such a form is partly chance, and can make similar precursors' binding differ by over 2 eV. The precursor's carbon has no sink in the model's main runs, so any that stays shuts the face, and limits the growth by assumption. A lack of deposition by the precursor alone, or a window's upper end, is therefore no sign that it's stable. In the other limit, if its carbon can also become graphite with no barrier, which may be too easy, the precursor alone first goes on depositing at 225 °C in rev-vdW-DF2. Near or below the simulated amounts of O*, DFT's layers rebuild the face or react, so their saturation is unsure, and a real face may go on reacting.", "rev-vdW-DF2": 498.0, "r²SCAN+rVV10": 523.0, "optB88-vdW": 473.0, "RPBE": 573.0}, {"member": "Rh(CH2CHCH2)(CO)2", "note": "With shared crowding, none. The cycles already deposit from 473 K in rev-vdW-DF2 (solid C), 498 K in r²SCAN+rVV10 (solid C), 448 K in optB88-vdW (solid C) and 523 K in RPBE (solid C), and only the favouring of that solid keeps this from counting. How much of it would form wasn't calculated. At 325 °C rev-vdW-DF2 favours solid C after Rh(CH2CHCH2)(CO)2, by 0.94 eV an atom. The model keeps such atoms on top, for another dose to remove, so a real film may be less pure, or that solid. The precursor's carbon has no sink in the model's main runs, so any that stays shuts the face, and limits the growth by assumption. A lack of deposition by the precursor alone, or a window's upper end, is therefore no sign that it's stable. Near or below the simulated amounts of C* and O*, DFT's layers rebuild the face or react, so their saturation is unsure, and a real face may go on reacting.", "rev-vdW-DF2": 498.0, "r²SCAN+rVV10": 548.0, "optB88-vdW": 498.0, "RPBE": 573.0}, {"member": "Rh(CH2CHCH2)3", "note": "With shared crowding, none. The cycles already deposit from 473 K in rev-vdW-DF2 (solid C), 523 K in r²SCAN+rVV10 (solid C), 473 K in optB88-vdW (solid C) and 548 K in RPBE (solid C), and only the favouring of that solid keeps this from counting. How much of it would form wasn't calculated. At 325 °C rev-vdW-DF2 favours solid C after Rh(CH2CHCH2)3, by 0.73 eV an atom. The model keeps such atoms on top, for another dose to remove, so a real film may be less pure, or that solid. As the precursor lands, a ligand already lets go of much of its hold on the metal, so its binding includes that, and its first barriers aren't those of the whole molecule. Whether a search finds such a form is partly chance, and can make similar precursors' binding differ by over 2 eV. The precursor's carbon has no sink in the model's main runs, so any that stays shuts the face, and limits the growth by assumption. A lack of deposition by the precursor alone, or a window's upper end, is therefore no sign that it's stable. In the other limit, if its carbon can also become graphite with no barrier, which may be too easy, the precursor alone first goes on depositing at 200 °C in rev-vdW-DF2. Near or below the simulated amounts of C* and O*, DFT's layers rebuild the face or react, so their saturation is unsure, and a real face may go on reacting.", "rev-vdW-DF2": 498.0, "r²SCAN+rVV10": 548.0, "optB88-vdW": 498.0, "RPBE": 573.0}, {"member": "Rh(CH2CHCHCH2)Cp", "note": "With shared crowding, none. The cycles already deposit from 473 K in optB88-vdW (solid C) and 548 K in RPBE (solid C), and only the favouring of that solid keeps this from counting. How much of it would form wasn't calculated. At 325 °C rev-vdW-DF2 favours solid C after Rh(CH2CHCHCH2)Cp, by 0.74 eV an atom. The model keeps such atoms on top, for another dose to remove, so a real film may be less pure, or that solid. As the precursor lands, a ligand already lets go of much of its hold on the metal, so its binding includes that, and its first barriers aren't those of the whole molecule. Whether a search finds such a form is partly chance, and can make similar precursors' binding differ by over 2 eV. The precursor's carbon has no sink in the model's main runs, so any that stays shuts the face, and limits the growth by assumption. A lack of deposition by the precursor alone, or a window's upper end, is therefore no sign that it's stable. In the other limit, if its carbon can also become graphite with no barrier, which may be too easy, the precursor alone first goes on depositing at 275 °C in rev-vdW-DF2. Near or below the simulated amounts of O*, DFT's layers rebuild the face or react, so their saturation is unsure, and a real face may go on reacting.", "rev-vdW-DF2": 498.0, "r²SCAN+rVV10": 548.0, "optB88-vdW": 498.0, "RPBE": 573.0}, {"member": "Rh(EtCp)(chd)", "note": "None up to 923 K in RPBE. With shared crowding, 823 K. At 325 °C rev-vdW-DF2 favours solid C after Rh(EtCp)(chd), by 0.63 eV an atom. The model keeps such atoms on top, for another dose to remove, so a real film may be less pure, or that solid. The precursor's carbon has no sink in the model's main runs, so any that stays shuts the face, and limits the growth by assumption. A lack of deposition by the precursor alone, or a window's upper end, is therefore no sign that it's stable. In the other limit, if its carbon can also become graphite with no barrier, which may be too easy, the precursor alone first goes on depositing at 275 °C in rev-vdW-DF2. Near or below the simulated amounts of O*, DFT's layers rebuild the face or react, so their saturation is unsure, and a real face may go on reacting.", "rev-vdW-DF2": 498.0, "r²SCAN+rVV10": 548.0, "optB88-vdW": 498.0}, {"member": "Rh(EtCp)(cod)", "note": "None up to 923 K in RPBE. With shared crowding, 848 K. At 325 °C rev-vdW-DF2 favours solid C after Rh(EtCp)(cod), by 0.80 eV an atom. The model keeps such atoms on top, for another dose to remove, so a real film may be less pure, or that solid. The precursor's carbon has no sink in the model's main runs, so any that stays shuts the face, and limits the growth by assumption. A lack of deposition by the precursor alone, or a window's upper end, is therefore no sign that it's stable. In the other limit, if its carbon can also become graphite with no barrier, which may be too easy, the precursor alone first goes on depositing at 275 °C in rev-vdW-DF2. Near or below the simulated amounts of O*, DFT's layers rebuild the face or react, so their saturation is unsure, and a real face may go on reacting.", "rev-vdW-DF2": 523.0, "r²SCAN+rVV10": 548.0, "optB88-vdW": 498.0}, {"member": "Rh(MeCp)(chd)", "note": "None up to 923 K in RPBE. With shared crowding, 823 K. At 325 °C rev-vdW-DF2 favours solid C after Rh(MeCp)(chd), by 0.63 eV an atom. The model keeps such atoms on top, for another dose to remove, so a real film may be less pure, or that solid. The precursor's carbon has no sink in the model's main runs, so any that stays shuts the face, and limits the growth by assumption. A lack of deposition by the precursor alone, or a window's upper end, is therefore no sign that it's stable. In the other limit, if its carbon can also become graphite with no barrier, which may be too easy, the precursor alone first goes on depositing at 275 °C in rev-vdW-DF2. Near or below the simulated amounts of O*, DFT's layers rebuild the face or react, so their saturation is unsure, and a real face may go on reacting.", "rev-vdW-DF2": 498.0, "r²SCAN+rVV10": 548.0, "optB88-vdW": 498.0}, {"member": "Rh(acac)(CO)2", "note": "With shared crowding, 698 K. The cycles already deposit from 448 K in rev-vdW-DF2 (solid C), 473 K in r²SCAN+rVV10 (solid C), 423 K in optB88-vdW (solid C) and 523 K in RPBE (solid C), and only the favouring of that solid keeps this from counting. How much of it would form wasn't calculated. At 325 °C rev-vdW-DF2 favours solid C after Rh(acac)(CO)2, by 0.77 eV an atom. The model keeps such atoms on top, for another dose to remove, so a real film may be less pure, or that solid. The precursor's carbon has no sink in the model's main runs, so any that stays shuts the face, and limits the growth by assumption. A lack of deposition by the precursor alone, or a window's upper end, is therefore no sign that it's stable. In the other limit, if its carbon can also become graphite with no barrier, which may be too easy, the precursor alone first goes on depositing at 125 °C in rev-vdW-DF2. Near or below the simulated amounts of C* and O*, DFT's layers rebuild the face or react, so their saturation is unsure, and a real face may go on reacting.", "rev-vdW-DF2": 498.0, "r²SCAN+rVV10": 523.0, "optB88-vdW": 473.0, "RPBE": 548.0}, {"member": "Rh(acac)(cod)", "note": "None up to 923 K in RPBE. With shared crowding, 848 K. At 325 °C rev-vdW-DF2 favours solid C after Rh(acac)(cod), by 0.65 eV an atom. The model keeps such atoms on top, for another dose to remove, so a real film may be less pure, or that solid. The precursor's carbon has no sink in the model's main runs, so any that stays shuts the face, and limits the growth by assumption. A lack of deposition by the precursor alone, or a window's upper end, is therefore no sign that it's stable. In the other limit, if its carbon can also become graphite with no barrier, which may be too easy, the precursor alone first goes on depositing at 275 °C in rev-vdW-DF2. Near or below the simulated amounts of O*, DFT's layers rebuild the face or react, so their saturation is unsure, and a real face may go on reacting.", "rev-vdW-DF2": 523.0, "r²SCAN+rVV10": 548.0, "optB88-vdW": 498.0}, {"member": "Rh(acac)3", "note": "None up to 923 K in RPBE. With shared crowding, 848 K. The cycles already deposit from 423 K in optB88-vdW (solid C), and only the favouring of that solid keeps this from counting. How much of it would form wasn't calculated. At 325 °C rev-vdW-DF2 favours solid C after Rh(acac)3, by 0.66 eV an atom. The model keeps such atoms on top, for another dose to remove, so a real film may be less pure, or that solid. The precursor's carbon has no sink in the model's main runs, so any that stays shuts the face, and limits the growth by assumption. A lack of deposition by the precursor alone, or a window's upper end, is therefore no sign that it's stable. In the other limit, if its carbon can also become graphite with no barrier, which may be too easy, the precursor alone first goes on depositing at 225 °C in rev-vdW-DF2. Near or below the simulated amounts of O*, DFT's layers rebuild the face or react, so their saturation is unsure, and a real face may go on reacting.", "rev-vdW-DF2": 498.0, "r²SCAN+rVV10": 523.0, "optB88-vdW": 473.0}, {"member": "Rh(cod)Cp", "note": "None up to 923 K in RPBE. With shared crowding, 823 K. At 325 °C rev-vdW-DF2 favours solid C after Rh(cod)Cp, by 0.71 eV an atom. The model keeps such atoms on top, for another dose to remove, so a real film may be less pure, or that solid. The precursor's carbon has no sink in the model's main runs, so any that stays shuts the face, and limits the growth by assumption. A lack of deposition by the precursor alone, or a window's upper end, is therefore no sign that it's stable. In the other limit, if its carbon can also become graphite with no barrier, which may be too easy, the precursor alone first goes on depositing at 275 °C in rev-vdW-DF2. Near or below the simulated amounts of O*, DFT's layers rebuild the face or react, so their saturation is unsure, and a real face may go on reacting.", "rev-vdW-DF2": 523.0, "r²SCAN+rVV10": 573.0, "optB88-vdW": 498.0}, {"member": "Rh(hfac)(CO)2", "note": "With shared crowding, 548 K. The cycles already deposit from 473 K in rev-vdW-DF2 (solid C), 398 K in r²SCAN+rVV10 (solid C), 423 K in optB88-vdW (solid C) and 523 K in RPBE (solid C), and only the favouring of that solid keeps this from counting. How much of it would form wasn't calculated. The precursor's carbon has no sink in the model's main runs, so any that stays shuts the face, and limits the growth by assumption. A lack of deposition by the precursor alone, or a window's upper end, is therefore no sign that it's stable. In the other limit, if its carbon can also become graphite with no barrier, which may be too easy, the precursor alone still stops up to 650 °C in rev-vdW-DF2. Other residues, or fragments that don't reach bare C, can still shut the face, so that is no sign of stability either. Near or below the simulated amounts of O*, DFT's layers rebuild the face or react, so their saturation is unsure, and a real face may go on reacting.", "rev-vdW-DF2": 498.0, "r²SCAN+rVV10": 498.0, "optB88-vdW": 473.0, "RPBE": 573.0}, {"member": "RhCp(CO)2", "note": "Perhaps lower in r²SCAN+rVV10. With shared crowding, none. The cycles already deposit from 523 K in RPBE (solid C), and only the favouring of that solid keeps this from counting. How much of it would form wasn't calculated. At 325 °C rev-vdW-DF2 favours solid C after RhCp(CO)2, by 0.81 eV an atom. The model keeps such atoms on top, for another dose to remove, so a real film may be less pure, or that solid. As the precursor lands, a ligand already lets go of much of its hold on the metal, so its binding includes that, and its first barriers aren't those of the whole molecule. Whether a search finds such a form is partly chance, and can make similar precursors' binding differ by over 2 eV. The precursor's carbon has no sink in the model's main runs, so any that stays shuts the face, and limits the growth by assumption. A lack of deposition by the precursor alone, or a window's upper end, is therefore no sign that it's stable. In the other limit, if its carbon can also become graphite with no barrier, which may be too easy, the precursor alone first goes on depositing at 250 °C in rev-vdW-DF2. Near or below the simulated amounts of O*, DFT's layers rebuild the face or react, so their saturation is unsure, and a real face may go on reacting.", "rev-vdW-DF2": 498.0, "r²SCAN+rVV10": 323.0, "optB88-vdW": 498.0, "RPBE": 573.0}, {"member": "[RhCl(CO)2]2", "note": "With shared crowding, 473 K. The precursor's carbon has no sink in the model's main runs, so any that stays shuts the face, and limits the growth by assumption. A lack of deposition by the precursor alone, or a window's upper end, is therefore no sign that it's stable. In the other limit, if its carbon can also become graphite with no barrier, which may be too easy, the precursor alone first goes on depositing at 200 °C in rev-vdW-DF2. RhCl3 (which is assumed to be as volatile as RhI3) leaves as fast as its vapour pressure in the model allows at 475 to 575 °C in rev-vdW-DF2; 550 to 650 °C in r²SCAN+rVV10; 525 to 650 °C in optB88-vdW. That rate is an upper bound, and the pressure can be several powers of ten off, so any etching, onset or end of growth there is unsure. Near or below the simulated amounts of O*, DFT's layers rebuild the face or react, so their saturation is unsure, and a real face may go on reacting.", "rev-vdW-DF2": 423.0, "r²SCAN+rVV10": 423.0, "optB88-vdW": 448.0, "RPBE": 448.0}, {"member": "[RhCl(PF3)2]2", "note": "The cycles already deposit from 598 K in rev-vdW-DF2 (solid RhO2), 598 K in r²SCAN+rVV10 (solid Rh2O3) and 623 K in optB88-vdW (solid RhO2), and only the favouring of that solid keeps this from counting. How much of it would form wasn't calculated. Near or below the simulated amounts of O*, DFT's layers rebuild the face or react, so their saturation is unsure, and a real face may go on reacting.", "rev-vdW-DF2": 723.0, "r²SCAN+rVV10": 748.0, "optB88-vdW": 773.0, "RPBE": 523.0}], "agreement": {"margin": 25.0, "all methods but RPBE": {"on_each_member's_sign": {"agree": 16, "disagree": 0}, "on_each_pair's_order": {"agree": 23, "disagree": 1, "too_close_to_tell": 96}}, "all methods": {"on_each_member's_sign": {"agree": 16, "disagree": 0}, "on_each_pair's_order": {"agree": 16, "disagree": 7, "too_close_to_tell": 97}}, "r²SCAN+rVV10 against rev-vdW-DF2": {"on_each_member's_sign": {"agree": 16, "disagree": 0}, "on_each_pair's_order": {"agree": 28, "disagree": 1, "too_close_to_tell": 91}, "mean_difference": 18.8, "mean_absolute_difference_as_percent_of_the_mean_size": 7.9, "mean_absolute_difference_in_changes_between_members_as_percent_of_their_mean_size": 95.8}, "optB88-vdW against rev-vdW-DF2": {"on_each_member's_sign": {"agree": 16, "disagree": 0}, "on_each_pair's_order": {"agree": 24, "disagree": 0, "too_close_to_tell": 96}, "mean_difference": -7.81, "mean_absolute_difference_as_percent_of_the_mean_size": 3.4, "mean_absolute_difference_in_changes_between_members_as_percent_of_their_mean_size": 50.2}, "RPBE against rev-vdW-DF2": {"on_each_member's_sign": {"agree": 9, "disagree": 0}, "on_each_pair's_order": {"agree": 8, "disagree": 6, "too_close_to_tell": 22}, "mean_difference": 36.1, "mean_absolute_difference_as_percent_of_the_mean_size": 15.7, "mean_absolute_difference_in_changes_between_members_as_percent_of_their_mean_size": 108.3}}}, {"quantity": "the lowest temperature at which the precursor by itself goes on depositing its metal, or a carbide, nitride, oxide or phosphide of it, in K", "methods_and_checks": ["Our own mean-field simulations of thermal ALD on one face of the film, every 25 °C from 50 to 650 °C, with rate constants from plane-wave DFT: rev-vdW-DF2's structures and vibrations, and each functional's single points. The model has only the film's own surface and buries free carbon only where a quantity says so, so it can miss the decomposition that ends a real window. It assumes that by-products never return, so that an uphill cycle can run, that a dose of Si or B limits itself, and that just one layer of a compound film can react in a cycle, and mixes freely. It also assumes that H and a co-reactant's own species don't crowd the precursor's, though in DFT's layers they do. Many windows rest on that, so a note gives rev-vdW-DF2's value with shared crowding where it differs. Each cycle has its own list of steps, whose choice can change a carbon-bearing precursor's growth hundreds of times, and decide whether there is any. A full layer can jam, since a step's products need their whole size in it, which can give a false lack of growth. Growth can be very sensitive to those sizes: making one residue 7% smaller cut one cycle's a hundredfold, and giving fragments that differ only in H their own sizes, in place of one, moved some onsets by over 200 K, in several functionals alike. Growth counts as the film's where it's near its composition, the precursor doesn't go on depositing with its residues, and no one foreign solid stays favoured, with over one atom a nm² of its foreign elements on the face, through all the doses (in unlimited growth, the precursor's) of the last cycle, or of most of the last ones where they swing. One usually is after some dose, so a real film may be impure. Growth doesn't count as self-limited where a longer dose of the precursor, or of a co-reactant with Al or Zn, was found to raise the deposit steeply, to several layers. All four functionals put every checked deposition from a halide, a carbonyl or RuO4 too far uphill, by about half of its enthalpy's mean size, so a lack of growth, or etching, may be false even where they agree. This model missed our pass mark against published processes (70% of each outcome right, and temperatures within 50 K, better than guessing their median and 75% in order). So did an earlier version, whose cases guided its changes. It ran at its own doses, on flat faces, and is fitted to no case, but wasn't built blind to any. Growth counted, self-limited or not, at any temperature that the paper tried, unless one foreign solid stayed favoured. The figures are rev-vdW-DF2's. Its new cases are too few for a pass. Of 6 processes that grew the metal, it grew it in 3, but all of those are just old cases with one more dose. In 6 that grew an oxide or a nitride, it grew no metal, but nothing else either. For 7 precursors, its temperatures of decomposition were a mean 219 K from the published ones (42% of the absolute temperature; +162 K with its sign), or 120 K (23%; +40 K) if their carbon can become graphite, against 85 K for guessing their median. Many of the published ones are only upper bounds, and one is disputed. On the old cases, which are no test of the changes, it grew the metal in 19 of the 24 that did (RPBE in 4, and rev-vdW-DF2 in 2 if every adsorbate crowds every other), and wrongly in 3 of the 11 that didn't. It was off by 78 K (16%; +58 K) in 18 lowest reported temperatures of growth, against 47 K for guessing, and by 267 K (50%; +255 K) in 8 of decomposition, or 126 K (24%; +37 K) with graphite, against 86 K. Temperatures outside 50 to 650 °C count as those ends, and without graphite 9 of the 15 precursors didn't decompose below 650 °C. Most of the processes that grew the metal burn the ligands of Ru, Rh or Ir, and none confirms the model's growth from a chloride, or of a silicide or an aluminide. The model also missed our pass mark on published processes for Co, Cu, Ni, Pt, W and four nitrides, with no silicide or aluminide among them. They were listed beforehand, but the model was then changed after runs on closely related cycles, and a few weren't calculated. In rev-vdW-DF2 it grew the metal in 13 of 15 that did (7 if every adsorbate crowds every other, and 4 in RPBE), though two of those were only a Cu precursor's own decomposition. The count stayed at 13 until more of nitrogen's steps were added, which made it 14, but that came after these results had been seen, so the gain is no test. It grew the metal in just 2 of 12 more that had been set aside as poorer tests. It grew a conducting nitride in 2 of 10 that did, and only from 450 °C. Of 28 that gave an oxide, another nitride or nothing, it wrongly grew the conductor in 11 (4 with that crowding), and nothing in 14. With O₂ or O₃ as the only co-reactant, all 12 processes of Co, Cu, Ni and W really gave oxides, but it gave the metal in 7. It was off by a mean 122 K (23% of the absolute temperature; +89 K with its sign) in 11 lowest reported temperatures of growth, most of all on the nitrides, against 79 K for guessing their median. In 11 temperatures of decomposition, many only bounds and none on Cu or Ni, it was off by 264 K (51%; +264 K), or 135 K (26%; +84 K) with graphite, against 66 K. Those figures count as 650 °C the 2 that didn't grow below that, and the 7 that didn't decompose (1 with graphite)."], "members": [{"member": "Rh(C2H4)2(acac)", "note": "No temperature can be given in rev-vdW-DF2, r²SCAN+rVV10, optB88-vdW and RPBE. The precursor's carbon has no sink in the model's main runs, so any that stays shuts the face, and limits the growth by assumption. A lack of deposition by the precursor alone, or a window's upper end, is therefore no sign that it's stable. Near or below the simulated amounts of O*, DFT's layers rebuild the face or react, so their saturation is unsure, and a real face may go on reacting."}, {"member": "Rh(C2H4)2Cp", "note": "No temperature can be given in rev-vdW-DF2, r²SCAN+rVV10, optB88-vdW and RPBE. As the precursor lands, a ligand already lets go of much of its hold on the metal, so its binding includes that, and its first barriers aren't those of the whole molecule. Whether a search finds such a form is partly chance, and can make similar precursors' binding differ by over 2 eV. The precursor's carbon has no sink in the model's main runs, so any that stays shuts the face, and limits the growth by assumption. A lack of deposition by the precursor alone, or a window's upper end, is therefore no sign that it's stable. In the other limit, if its carbon can also become graphite with no barrier, which may be too easy, the precursor alone first goes on depositing at 225 °C in rev-vdW-DF2."}, {"member": "Rh(CH2CHCH2)(CO)2", "note": "No temperature can be given in rev-vdW-DF2, r²SCAN+rVV10, optB88-vdW and RPBE. The precursor's carbon has no sink in the model's main runs, so any that stays shuts the face, and limits the growth by assumption. A lack of deposition by the precursor alone, or a window's upper end, is therefore no sign that it's stable. Near or below the simulated amounts of C* and O*, DFT's layers rebuild the face or react, so their saturation is unsure, and a real face may go on reacting."}, {"member": "Rh(CH2CHCH2)3", "note": "No temperature can be given in rev-vdW-DF2, r²SCAN+rVV10, optB88-vdW and RPBE. As the precursor lands, a ligand already lets go of much of its hold on the metal, so its binding includes that, and its first barriers aren't those of the whole molecule. Whether a search finds such a form is partly chance, and can make similar precursors' binding differ by over 2 eV. The precursor's carbon has no sink in the model's main runs, so any that stays shuts the face, and limits the growth by assumption. A lack of deposition by the precursor alone, or a window's upper end, is therefore no sign that it's stable. In the other limit, if its carbon can also become graphite with no barrier, which may be too easy, the precursor alone first goes on depositing at 200 °C in rev-vdW-DF2. Near or below the simulated amounts of C*, DFT's layers rebuild the face or react, so their saturation is unsure, and a real face may go on reacting."}, {"member": "Rh(CH2CHCHCH2)Cp", "note": "No temperature can be given in rev-vdW-DF2, r²SCAN+rVV10, optB88-vdW and RPBE. As the precursor lands, a ligand already lets go of much of its hold on the metal, so its binding includes that, and its first barriers aren't those of the whole molecule. Whether a search finds such a form is partly chance, and can make similar precursors' binding differ by over 2 eV. The precursor's carbon has no sink in the model's main runs, so any that stays shuts the face, and limits the growth by assumption. A lack of deposition by the precursor alone, or a window's upper end, is therefore no sign that it's stable. In the other limit, if its carbon can also become graphite with no barrier, which may be too easy, the precursor alone first goes on depositing at 275 °C in rev-vdW-DF2."}, {"member": "Rh(EtCp)(chd)", "note": "No temperature can be given in rev-vdW-DF2, r²SCAN+rVV10, optB88-vdW and RPBE. The precursor's carbon has no sink in the model's main runs, so any that stays shuts the face, and limits the growth by assumption. A lack of deposition by the precursor alone, or a window's upper end, is therefore no sign that it's stable. In the other limit, if its carbon can also become graphite with no barrier, which may be too easy, the precursor alone first goes on depositing at 275 °C in rev-vdW-DF2."}, {"member": "Rh(EtCp)(cod)", "note": "No temperature can be given in rev-vdW-DF2, r²SCAN+rVV10, optB88-vdW and RPBE. The precursor's carbon has no sink in the model's main runs, so any that stays shuts the face, and limits the growth by assumption. A lack of deposition by the precursor alone, or a window's upper end, is therefore no sign that it's stable. In the other limit, if its carbon can also become graphite with no barrier, which may be too easy, the precursor alone first goes on depositing at 275 °C in rev-vdW-DF2."}, {"member": "Rh(MeCp)(chd)", "note": "No temperature can be given in rev-vdW-DF2, r²SCAN+rVV10, optB88-vdW and RPBE. The precursor's carbon has no sink in the model's main runs, so any that stays shuts the face, and limits the growth by assumption. A lack of deposition by the precursor alone, or a window's upper end, is therefore no sign that it's stable. In the other limit, if its carbon can also become graphite with no barrier, which may be too easy, the precursor alone first goes on depositing at 275 °C in rev-vdW-DF2."}, {"member": "Rh(acac)(CO)2", "note": "No temperature can be given in rev-vdW-DF2, r²SCAN+rVV10, optB88-vdW and RPBE. The precursor's carbon has no sink in the model's main runs, so any that stays shuts the face, and limits the growth by assumption. A lack of deposition by the precursor alone, or a window's upper end, is therefore no sign that it's stable. In the other limit, if its carbon can also become graphite with no barrier, which may be too easy, the precursor alone first goes on depositing at 125 °C in rev-vdW-DF2. Near or below the simulated amounts of C* and O*, DFT's layers rebuild the face or react, so their saturation is unsure, and a real face may go on reacting."}, {"member": "Rh(acac)(cod)", "note": "No temperature can be given in rev-vdW-DF2, r²SCAN+rVV10, optB88-vdW and RPBE. The precursor's carbon has no sink in the model's main runs, so any that stays shuts the face, and limits the growth by assumption. A lack of deposition by the precursor alone, or a window's upper end, is therefore no sign that it's stable. In the other limit, if its carbon can also become graphite with no barrier, which may be too easy, the precursor alone first goes on depositing at 275 °C in rev-vdW-DF2. Near or below the simulated amounts of O*, DFT's layers rebuild the face or react, so their saturation is unsure, and a real face may go on reacting."}, {"member": "Rh(acac)3", "note": "No temperature can be given in rev-vdW-DF2, r²SCAN+rVV10, optB88-vdW and RPBE. The precursor's carbon has no sink in the model's main runs, so any that stays shuts the face, and limits the growth by assumption. A lack of deposition by the precursor alone, or a window's upper end, is therefore no sign that it's stable. In the other limit, if its carbon can also become graphite with no barrier, which may be too easy, the precursor alone first goes on depositing at 225 °C in rev-vdW-DF2. Near or below the simulated amounts of O*, DFT's layers rebuild the face or react, so their saturation is unsure, and a real face may go on reacting."}, {"member": "Rh(cod)Cp", "note": "No temperature can be given in rev-vdW-DF2, r²SCAN+rVV10, optB88-vdW and RPBE. The precursor's carbon has no sink in the model's main runs, so any that stays shuts the face, and limits the growth by assumption. A lack of deposition by the precursor alone, or a window's upper end, is therefore no sign that it's stable. In the other limit, if its carbon can also become graphite with no barrier, which may be too easy, the precursor alone first goes on depositing at 275 °C in rev-vdW-DF2."}, {"member": "Rh(hfac)(CO)2", "note": "No temperature can be given in rev-vdW-DF2, r²SCAN+rVV10, optB88-vdW and RPBE. The precursor's carbon has no sink in the model's main runs, so any that stays shuts the face, and limits the growth by assumption. A lack of deposition by the precursor alone, or a window's upper end, is therefore no sign that it's stable. In the other limit, if its carbon can also become graphite with no barrier, which may be too easy, the precursor alone still stops up to 650 °C in rev-vdW-DF2. Other residues, or fragments that don't reach bare C, can still shut the face, so that is no sign of stability either. Near or below the simulated amounts of O*, DFT's layers rebuild the face or react, so their saturation is unsure, and a real face may go on reacting."}, {"member": "RhCp(CO)2", "note": "No temperature can be given in rev-vdW-DF2, r²SCAN+rVV10, optB88-vdW and RPBE. As the precursor lands, a ligand already lets go of much of its hold on the metal, so its binding includes that, and its first barriers aren't those of the whole molecule. Whether a search finds such a form is partly chance, and can make similar precursors' binding differ by over 2 eV. The precursor's carbon has no sink in the model's main runs, so any that stays shuts the face, and limits the growth by assumption. A lack of deposition by the precursor alone, or a window's upper end, is therefore no sign that it's stable. In the other limit, if its carbon can also become graphite with no barrier, which may be too easy, the precursor alone first goes on depositing at 250 °C in rev-vdW-DF2. Near or below the simulated amounts of O*, DFT's layers rebuild the face or react, so their saturation is unsure, and a real face may go on reacting."}, {"member": "[RhCl(CO)2]2", "note": "The precursor's carbon has no sink in the model's main runs, so any that stays shuts the face, and limits the growth by assumption. A lack of deposition by the precursor alone, or a window's upper end, is therefore no sign that it's stable. In the other limit, if its carbon can also become graphite with no barrier, which may be too easy, the precursor alone first goes on depositing at 200 °C in rev-vdW-DF2. RhCl3 (which is assumed to be as volatile as RhI3) leaves as fast as its vapour pressure in the model allows at 475 to 575 °C in rev-vdW-DF2; 550 to 650 °C in r²SCAN+rVV10; 525 to 650 °C in optB88-vdW. That rate is an upper bound, and the pressure can be several powers of ten off, so any etching, onset or end of growth there is unsure. Near or below the simulated amounts of O*, DFT's layers rebuild the face or react, so their saturation is unsure, and a real face may go on reacting.", "rev-vdW-DF2": 473.0, "r²SCAN+rVV10": 548.0, "optB88-vdW": 473.0, "RPBE": 448.0}, {"member": "[RhCl(PF3)2]2", "rev-vdW-DF2": 623.0, "r²SCAN+rVV10": 698.0, "optB88-vdW": 648.0, "RPBE": 598.0}], "agreement": {"margin": 25.0, "all methods but RPBE": {"on_each_member's_sign": {"agree": 2, "disagree": 0}, "on_each_pair's_order": {"agree": 1, "disagree": 0}}, "all methods": {"on_each_member's_sign": {"agree": 2, "disagree": 0}, "on_each_pair's_order": {"agree": 1, "disagree": 0}}, "r²SCAN+rVV10 against rev-vdW-DF2": {"on_each_member's_sign": {"agree": 2, "disagree": 0}, "on_each_pair's_order": {"agree": 1, "disagree": 0}, "mean_absolute_difference_as_percent_of_the_mean_size": 13.7, "mean_absolute_difference_in_changes_between_members_as_percent_of_their_mean_size": 0.0}, "optB88-vdW against rev-vdW-DF2": {"on_each_member's_sign": {"agree": 2, "disagree": 0}, "on_each_pair's_order": {"agree": 1, "disagree": 0}, "mean_difference": 12.5, "mean_absolute_difference_as_percent_of_the_mean_size": 2.3, "mean_absolute_difference_in_changes_between_members_as_percent_of_their_mean_size": 16.7}, "RPBE against rev-vdW-DF2": {"on_each_member's_sign": {"agree": 2, "disagree": 0}, "on_each_pair's_order": {"agree": 1, "disagree": 0}, "mean_difference": -25.0, "mean_absolute_difference_as_percent_of_the_mean_size": 4.6, "mean_absolute_difference_in_changes_between_members_as_percent_of_their_mean_size": 0.0}}}, {"quantity": "the lowest temperature at which one dose of the precursor by itself leaves a C atom a nm² in broken ligands, in K", "methods_and_checks": ["Our own mean-field simulations of thermal ALD on one face of the film, every 25 °C from 50 to 650 °C, with rate constants from plane-wave DFT: rev-vdW-DF2's structures and vibrations, and each functional's single points. The model has only the film's own surface and buries free carbon only where a quantity says so, so it can miss the decomposition that ends a real window. It assumes that by-products never return, so that an uphill cycle can run, that a dose of Si or B limits itself, and that just one layer of a compound film can react in a cycle, and mixes freely. It also assumes that H and a co-reactant's own species don't crowd the precursor's, though in DFT's layers they do. Many windows rest on that, so a note gives rev-vdW-DF2's value with shared crowding where it differs. Each cycle has its own list of steps, whose choice can change a carbon-bearing precursor's growth hundreds of times, and decide whether there is any. A full layer can jam, since a step's products need their whole size in it, which can give a false lack of growth. Growth can be very sensitive to those sizes: making one residue 7% smaller cut one cycle's a hundredfold, and giving fragments that differ only in H their own sizes, in place of one, moved some onsets by over 200 K, in several functionals alike. Growth counts as the film's where it's near its composition, the precursor doesn't go on depositing with its residues, and no one foreign solid stays favoured, with over one atom a nm² of its foreign elements on the face, through all the doses (in unlimited growth, the precursor's) of the last cycle, or of most of the last ones where they swing. One usually is after some dose, so a real film may be impure. Growth doesn't count as self-limited where a longer dose of the precursor, or of a co-reactant with Al or Zn, was found to raise the deposit steeply, to several layers. All four functionals put every checked deposition from a halide, a carbonyl or RuO4 too far uphill, by about half of its enthalpy's mean size, so a lack of growth, or etching, may be false even where they agree. This model missed our pass mark against published processes (70% of each outcome right, and temperatures within 50 K, better than guessing their median and 75% in order). So did an earlier version, whose cases guided its changes. It ran at its own doses, on flat faces, and is fitted to no case, but wasn't built blind to any. Growth counted, self-limited or not, at any temperature that the paper tried, unless one foreign solid stayed favoured. The figures are rev-vdW-DF2's. Its new cases are too few for a pass. Of 6 processes that grew the metal, it grew it in 3, but all of those are just old cases with one more dose. In 6 that grew an oxide or a nitride, it grew no metal, but nothing else either. For 7 precursors, its temperatures of decomposition were a mean 219 K from the published ones (42% of the absolute temperature; +162 K with its sign), or 120 K (23%; +40 K) if their carbon can become graphite, against 85 K for guessing their median. Many of the published ones are only upper bounds, and one is disputed. On the old cases, which are no test of the changes, it grew the metal in 19 of the 24 that did (RPBE in 4, and rev-vdW-DF2 in 2 if every adsorbate crowds every other), and wrongly in 3 of the 11 that didn't. It was off by 78 K (16%; +58 K) in 18 lowest reported temperatures of growth, against 47 K for guessing, and by 267 K (50%; +255 K) in 8 of decomposition, or 126 K (24%; +37 K) with graphite, against 86 K. Temperatures outside 50 to 650 °C count as those ends, and without graphite 9 of the 15 precursors didn't decompose below 650 °C. Most of the processes that grew the metal burn the ligands of Ru, Rh or Ir, and none confirms the model's growth from a chloride, or of a silicide or an aluminide. The model also missed our pass mark on published processes for Co, Cu, Ni, Pt, W and four nitrides, with no silicide or aluminide among them. They were listed beforehand, but the model was then changed after runs on closely related cycles, and a few weren't calculated. In rev-vdW-DF2 it grew the metal in 13 of 15 that did (7 if every adsorbate crowds every other, and 4 in RPBE), though two of those were only a Cu precursor's own decomposition. The count stayed at 13 until more of nitrogen's steps were added, which made it 14, but that came after these results had been seen, so the gain is no test. It grew the metal in just 2 of 12 more that had been set aside as poorer tests. It grew a conducting nitride in 2 of 10 that did, and only from 450 °C. Of 28 that gave an oxide, another nitride or nothing, it wrongly grew the conductor in 11 (4 with that crowding), and nothing in 14. With O₂ or O₃ as the only co-reactant, all 12 processes of Co, Cu, Ni and W really gave oxides, but it gave the metal in 7. It was off by a mean 122 K (23% of the absolute temperature; +89 K with its sign) in 11 lowest reported temperatures of growth, most of all on the nitrides, against 79 K for guessing their median. In 11 temperatures of decomposition, many only bounds and none on Cu or Ni, it was off by 264 K (51%; +264 K), or 135 K (26%; +84 K) with graphite, against 66 K. Those figures count as 650 °C the 2 that didn't grow below that, and the 7 that didn't decompose (1 with graphite)."], "members": [{"member": "Rh(C2H4)2(acac)", "note": "None up to 923 K in RPBE. Perhaps lower in rev-vdW-DF2, r²SCAN+rVV10 and optB88-vdW. The precursor's carbon has no sink in the model's main runs, so any that stays shuts the face, and limits the growth by assumption. A lack of deposition by the precursor alone, or a window's upper end, is therefore no sign that it's stable. Near or below the simulated amounts of O*, DFT's layers rebuild the face or react, so their saturation is unsure, and a real face may go on reacting.", "rev-vdW-DF2": 323.0, "r²SCAN+rVV10": 323.0, "optB88-vdW": 323.0}, {"member": "Rh(C2H4)2Cp", "note": "Perhaps lower in rev-vdW-DF2, r²SCAN+rVV10 and optB88-vdW. As the precursor lands, a ligand already lets go of much of its hold on the metal, so its binding includes that, and its first barriers aren't those of the whole molecule. Whether a search finds such a form is partly chance, and can make similar precursors' binding differ by over 2 eV. The precursor's carbon has no sink in the model's main runs, so any that stays shuts the face, and limits the growth by assumption. A lack of deposition by the precursor alone, or a window's upper end, is therefore no sign that it's stable. In the other limit, if its carbon can also become graphite with no barrier, which may be too easy, the precursor alone first goes on depositing at 225 °C in rev-vdW-DF2.", "rev-vdW-DF2": 323.0, "r²SCAN+rVV10": 323.0, "optB88-vdW": 323.0, "RPBE": 373.0}, {"member": "Rh(CH2CHCH2)(CO)2", "note": "Perhaps lower in rev-vdW-DF2, r²SCAN+rVV10, optB88-vdW and RPBE. The precursor's carbon has no sink in the model's main runs, so any that stays shuts the face, and limits the growth by assumption. A lack of deposition by the precursor alone, or a window's upper end, is therefore no sign that it's stable. Near or below the simulated amounts of C* and O*, DFT's layers rebuild the face or react, so their saturation is unsure, and a real face may go on reacting.", "rev-vdW-DF2": 323.0, "r²SCAN+rVV10": 323.0, "optB88-vdW": 323.0, "RPBE": 323.0}, {"member": "Rh(CH2CHCH2)3", "note": "Perhaps lower in rev-vdW-DF2, r²SCAN+rVV10, optB88-vdW and RPBE. As the precursor lands, a ligand already lets go of much of its hold on the metal, so its binding includes that, and its first barriers aren't those of the whole molecule. Whether a search finds such a form is partly chance, and can make similar precursors' binding differ by over 2 eV. The precursor's carbon has no sink in the model's main runs, so any that stays shuts the face, and limits the growth by assumption. A lack of deposition by the precursor alone, or a window's upper end, is therefore no sign that it's stable. In the other limit, if its carbon can also become graphite with no barrier, which may be too easy, the precursor alone first goes on depositing at 200 °C in rev-vdW-DF2. Near or below the simulated amounts of C*, DFT's layers rebuild the face or react, so their saturation is unsure, and a real face may go on reacting.", "rev-vdW-DF2": 323.0, "r²SCAN+rVV10": 323.0, "optB88-vdW": 323.0, "RPBE": 323.0}, {"member": "Rh(CH2CHCHCH2)Cp", "note": "Perhaps lower in rev-vdW-DF2, r²SCAN+rVV10, optB88-vdW and RPBE. As the precursor lands, a ligand already lets go of much of its hold on the metal, so its binding includes that, and its first barriers aren't those of the whole molecule. Whether a search finds such a form is partly chance, and can make similar precursors' binding differ by over 2 eV. The precursor's carbon has no sink in the model's main runs, so any that stays shuts the face, and limits the growth by assumption. A lack of deposition by the precursor alone, or a window's upper end, is therefore no sign that it's stable. In the other limit, if its carbon can also become graphite with no barrier, which may be too easy, the precursor alone first goes on depositing at 275 °C in rev-vdW-DF2.", "rev-vdW-DF2": 323.0, "r²SCAN+rVV10": 323.0, "optB88-vdW": 323.0, "RPBE": 323.0}, {"member": "Rh(EtCp)(chd)", "note": "None up to 923 K in RPBE. Perhaps lower in rev-vdW-DF2, r²SCAN+rVV10 and optB88-vdW. The precursor's carbon has no sink in the model's main runs, so any that stays shuts the face, and limits the growth by assumption. A lack of deposition by the precursor alone, or a window's upper end, is therefore no sign that it's stable. In the other limit, if its carbon can also become graphite with no barrier, which may be too easy, the precursor alone first goes on depositing at 275 °C in rev-vdW-DF2.", "rev-vdW-DF2": 323.0, "r²SCAN+rVV10": 323.0, "optB88-vdW": 323.0}, {"member": "Rh(EtCp)(cod)", "note": "Perhaps lower in rev-vdW-DF2, r²SCAN+rVV10 and optB88-vdW. The precursor's carbon has no sink in the model's main runs, so any that stays shuts the face, and limits the growth by assumption. A lack of deposition by the precursor alone, or a window's upper end, is therefore no sign that it's stable. In the other limit, if its carbon can also become graphite with no barrier, which may be too easy, the precursor alone first goes on depositing at 275 °C in rev-vdW-DF2.", "rev-vdW-DF2": 323.0, "r²SCAN+rVV10": 323.0, "optB88-vdW": 323.0, "RPBE": 873.0}, {"member": "Rh(MeCp)(chd)", "note": "None up to 923 K in RPBE. Perhaps lower in rev-vdW-DF2, r²SCAN+rVV10 and optB88-vdW. The precursor's carbon has no sink in the model's main runs, so any that stays shuts the face, and limits the growth by assumption. A lack of deposition by the precursor alone, or a window's upper end, is therefore no sign that it's stable. In the other limit, if its carbon can also become graphite with no barrier, which may be too easy, the precursor alone first goes on depositing at 275 °C in rev-vdW-DF2.", "rev-vdW-DF2": 323.0, "r²SCAN+rVV10": 323.0, "optB88-vdW": 323.0}, {"member": "Rh(acac)(CO)2", "note": "Perhaps lower in rev-vdW-DF2, r²SCAN+rVV10, optB88-vdW and RPBE. The precursor's carbon has no sink in the model's main runs, so any that stays shuts the face, and limits the growth by assumption. A lack of deposition by the precursor alone, or a window's upper end, is therefore no sign that it's stable. In the other limit, if its carbon can also become graphite with no barrier, which may be too easy, the precursor alone first goes on depositing at 125 °C in rev-vdW-DF2. Near or below the simulated amounts of C* and O*, DFT's layers rebuild the face or react, so their saturation is unsure, and a real face may go on reacting.", "rev-vdW-DF2": 323.0, "r²SCAN+rVV10": 323.0, "optB88-vdW": 323.0, "RPBE": 323.0}, {"member": "Rh(acac)(cod)", "note": "None up to 923 K in RPBE. Perhaps lower in rev-vdW-DF2, r²SCAN+rVV10 and optB88-vdW. The precursor's carbon has no sink in the model's main runs, so any that stays shuts the face, and limits the growth by assumption. A lack of deposition by the precursor alone, or a window's upper end, is therefore no sign that it's stable. In the other limit, if its carbon can also become graphite with no barrier, which may be too easy, the precursor alone first goes on depositing at 275 °C in rev-vdW-DF2. Near or below the simulated amounts of O*, DFT's layers rebuild the face or react, so their saturation is unsure, and a real face may go on reacting.", "rev-vdW-DF2": 323.0, "r²SCAN+rVV10": 323.0, "optB88-vdW": 323.0}, {"member": "Rh(acac)3", "note": "None up to 923 K in RPBE. Perhaps lower in rev-vdW-DF2, r²SCAN+rVV10 and optB88-vdW. The precursor's carbon has no sink in the model's main runs, so any that stays shuts the face, and limits the growth by assumption. A lack of deposition by the precursor alone, or a window's upper end, is therefore no sign that it's stable. In the other limit, if its carbon can also become graphite with no barrier, which may be too easy, the precursor alone first goes on depositing at 225 °C in rev-vdW-DF2. Near or below the simulated amounts of O*, DFT's layers rebuild the face or react, so their saturation is unsure, and a real face may go on reacting.", "rev-vdW-DF2": 323.0, "r²SCAN+rVV10": 323.0, "optB88-vdW": 323.0}, {"member": "Rh(cod)Cp", "note": "None up to 923 K in RPBE. Perhaps lower in rev-vdW-DF2, r²SCAN+rVV10 and optB88-vdW. The precursor's carbon has no sink in the model's main runs, so any that stays shuts the face, and limits the growth by assumption. A lack of deposition by the precursor alone, or a window's upper end, is therefore no sign that it's stable. In the other limit, if its carbon can also become graphite with no barrier, which may be too easy, the precursor alone first goes on depositing at 275 °C in rev-vdW-DF2.", "rev-vdW-DF2": 323.0, "r²SCAN+rVV10": 323.0, "optB88-vdW": 323.0}, {"member": "Rh(hfac)(CO)2", "note": "Perhaps lower in rev-vdW-DF2, r²SCAN+rVV10, optB88-vdW and RPBE. The precursor's carbon has no sink in the model's main runs, so any that stays shuts the face, and limits the growth by assumption. A lack of deposition by the precursor alone, or a window's upper end, is therefore no sign that it's stable. In the other limit, if its carbon can also become graphite with no barrier, which may be too easy, the precursor alone still stops up to 650 °C in rev-vdW-DF2. Other residues, or fragments that don't reach bare C, can still shut the face, so that is no sign of stability either. Near or below the simulated amounts of O*, DFT's layers rebuild the face or react, so their saturation is unsure, and a real face may go on reacting.", "rev-vdW-DF2": 323.0, "r²SCAN+rVV10": 323.0, "optB88-vdW": 323.0, "RPBE": 323.0}, {"member": "RhCp(CO)2", "note": "Perhaps lower in rev-vdW-DF2 and RPBE. As the precursor lands, a ligand already lets go of much of its hold on the metal, so its binding includes that, and its first barriers aren't those of the whole molecule. Whether a search finds such a form is partly chance, and can make similar precursors' binding differ by over 2 eV. The precursor's carbon has no sink in the model's main runs, so any that stays shuts the face, and limits the growth by assumption. A lack of deposition by the precursor alone, or a window's upper end, is therefore no sign that it's stable. In the other limit, if its carbon can also become graphite with no barrier, which may be too easy, the precursor alone first goes on depositing at 250 °C in rev-vdW-DF2. Near or below the simulated amounts of O*, DFT's layers rebuild the face or react, so their saturation is unsure, and a real face may go on reacting.", "rev-vdW-DF2": 323.0, "r²SCAN+rVV10": 348.0, "optB88-vdW": 348.0, "RPBE": 323.0}, {"member": "[RhCl(CO)2]2", "note": "None up to 923 K in rev-vdW-DF2, r²SCAN+rVV10, optB88-vdW and RPBE. The precursor's carbon has no sink in the model's main runs, so any that stays shuts the face, and limits the growth by assumption. A lack of deposition by the precursor alone, or a window's upper end, is therefore no sign that it's stable. In the other limit, if its carbon can also become graphite with no barrier, which may be too easy, the precursor alone first goes on depositing at 200 °C in rev-vdW-DF2. RhCl3 (which is assumed to be as volatile as RhI3) leaves as fast as its vapour pressure in the model allows at 475 to 575 °C in rev-vdW-DF2; 550 to 650 °C in r²SCAN+rVV10; 525 to 650 °C in optB88-vdW. That rate is an upper bound, and the pressure can be several powers of ten off, so any etching, onset or end of growth there is unsure. Near or below the simulated amounts of O*, DFT's layers rebuild the face or react, so their saturation is unsure, and a real face may go on reacting."}], "agreement": {"margin": 25.0, "all methods but RPBE": {"on_each_member's_sign": {"agree": 14, "disagree": 0}, "on_each_pair's_order": {"agree": 0, "disagree": 0, "too_close_to_tell": 91}}, "all methods": {"on_each_member's_sign": {"agree": 14, "disagree": 0}, "on_each_pair's_order": {"agree": 0, "disagree": 0, "too_close_to_tell": 91}}, "r²SCAN+rVV10 against rev-vdW-DF2": {"on_each_member's_sign": {"agree": 14, "disagree": 0}, "on_each_pair's_order": {"agree": 0, "disagree": 0, "too_close_to_tell": 91}, "mean_difference": 1.79, "mean_absolute_difference_as_percent_of_the_mean_size": 0.6, "mean_absolute_difference_in_changes_between_members_as_percent_of_their_mean_size": null}, "optB88-vdW against rev-vdW-DF2": {"on_each_member's_sign": {"agree": 14, "disagree": 0}, "on_each_pair's_order": {"agree": 0, "disagree": 0, "too_close_to_tell": 91}, "mean_difference": 1.79, "mean_absolute_difference_as_percent_of_the_mean_size": 0.6, "mean_absolute_difference_in_changes_between_members_as_percent_of_their_mean_size": null}, "RPBE against rev-vdW-DF2": {"on_each_member's_sign": {"agree": 8, "disagree": 0}, "on_each_pair's_order": {"agree": 0, "disagree": 0, "too_close_to_tell": 28}, "mean_absolute_difference_as_percent_of_the_mean_size": 23.2, "mean_absolute_difference_in_changes_between_members_as_percent_of_their_mean_size": null}}}, {"quantity": "the lowest temperature at which the precursor by itself goes on depositing if its carbon can also become graphite with no barrier, in K", "methods_and_checks": ["Our own mean-field simulations of thermal ALD on one face of the film, every 25 °C from 50 to 650 °C, with rate constants from plane-wave DFT: rev-vdW-DF2's structures and vibrations, and each functional's single points. The model has only the film's own surface and buries free carbon only where a quantity says so, so it can miss the decomposition that ends a real window. It assumes that by-products never return, so that an uphill cycle can run, that a dose of Si or B limits itself, and that just one layer of a compound film can react in a cycle, and mixes freely. It also assumes that H and a co-reactant's own species don't crowd the precursor's, though in DFT's layers they do. Many windows rest on that, so a note gives rev-vdW-DF2's value with shared crowding where it differs. Each cycle has its own list of steps, whose choice can change a carbon-bearing precursor's growth hundreds of times, and decide whether there is any. A full layer can jam, since a step's products need their whole size in it, which can give a false lack of growth. Growth can be very sensitive to those sizes: making one residue 7% smaller cut one cycle's a hundredfold, and giving fragments that differ only in H their own sizes, in place of one, moved some onsets by over 200 K, in several functionals alike. Growth counts as the film's where it's near its composition, the precursor doesn't go on depositing with its residues, and no one foreign solid stays favoured, with over one atom a nm² of its foreign elements on the face, through all the doses (in unlimited growth, the precursor's) of the last cycle, or of most of the last ones where they swing. One usually is after some dose, so a real film may be impure. Growth doesn't count as self-limited where a longer dose of the precursor, or of a co-reactant with Al or Zn, was found to raise the deposit steeply, to several layers. All four functionals put every checked deposition from a halide, a carbonyl or RuO4 too far uphill, by about half of its enthalpy's mean size, so a lack of growth, or etching, may be false even where they agree. This model missed our pass mark against published processes (70% of each outcome right, and temperatures within 50 K, better than guessing their median and 75% in order). So did an earlier version, whose cases guided its changes. It ran at its own doses, on flat faces, and is fitted to no case, but wasn't built blind to any. Growth counted, self-limited or not, at any temperature that the paper tried, unless one foreign solid stayed favoured. The figures are rev-vdW-DF2's. Its new cases are too few for a pass. Of 6 processes that grew the metal, it grew it in 3, but all of those are just old cases with one more dose. In 6 that grew an oxide or a nitride, it grew no metal, but nothing else either. For 7 precursors, its temperatures of decomposition were a mean 219 K from the published ones (42% of the absolute temperature; +162 K with its sign), or 120 K (23%; +40 K) if their carbon can become graphite, against 85 K for guessing their median. Many of the published ones are only upper bounds, and one is disputed. On the old cases, which are no test of the changes, it grew the metal in 19 of the 24 that did (RPBE in 4, and rev-vdW-DF2 in 2 if every adsorbate crowds every other), and wrongly in 3 of the 11 that didn't. It was off by 78 K (16%; +58 K) in 18 lowest reported temperatures of growth, against 47 K for guessing, and by 267 K (50%; +255 K) in 8 of decomposition, or 126 K (24%; +37 K) with graphite, against 86 K. Temperatures outside 50 to 650 °C count as those ends, and without graphite 9 of the 15 precursors didn't decompose below 650 °C. Most of the processes that grew the metal burn the ligands of Ru, Rh or Ir, and none confirms the model's growth from a chloride, or of a silicide or an aluminide. The model also missed our pass mark on published processes for Co, Cu, Ni, Pt, W and four nitrides, with no silicide or aluminide among them. They were listed beforehand, but the model was then changed after runs on closely related cycles, and a few weren't calculated. In rev-vdW-DF2 it grew the metal in 13 of 15 that did (7 if every adsorbate crowds every other, and 4 in RPBE), though two of those were only a Cu precursor's own decomposition. The count stayed at 13 until more of nitrogen's steps were added, which made it 14, but that came after these results had been seen, so the gain is no test. It grew the metal in just 2 of 12 more that had been set aside as poorer tests. It grew a conducting nitride in 2 of 10 that did, and only from 450 °C. Of 28 that gave an oxide, another nitride or nothing, it wrongly grew the conductor in 11 (4 with that crowding), and nothing in 14. With O₂ or O₃ as the only co-reactant, all 12 processes of Co, Cu, Ni and W really gave oxides, but it gave the metal in 7. It was off by a mean 122 K (23% of the absolute temperature; +89 K with its sign) in 11 lowest reported temperatures of growth, most of all on the nitrides, against 79 K for guessing their median. In 11 temperatures of decomposition, many only bounds and none on Cu or Ni, it was off by 264 K (51%; +264 K), or 135 K (26%; +84 K) with graphite, against 66 K. Those figures count as 650 °C the 2 that didn't grow below that, and the 7 that didn't decompose (1 with graphite)."], "members": [{"member": "Rh(C2H4)2(acac)", "note": "No temperature can be given in RPBE. The precursor's carbon has no sink in the model's main runs, so any that stays shuts the face, and limits the growth by assumption. A lack of deposition by the precursor alone, or a window's upper end, is therefore no sign that it's stable. Near or below the simulated amounts of O*, DFT's layers rebuild the face or react, so their saturation is unsure, and a real face may go on reacting.", "rev-vdW-DF2": 448.0, "r²SCAN+rVV10": 473.0, "optB88-vdW": 423.0}, {"member": "Rh(C2H4)2Cp", "note": "With shared crowding, 473 K. As the precursor lands, a ligand already lets go of much of its hold on the metal, so its binding includes that, and its first barriers aren't those of the whole molecule. Whether a search finds such a form is partly chance, and can make similar precursors' binding differ by over 2 eV. The precursor's carbon has no sink in the model's main runs, so any that stays shuts the face, and limits the growth by assumption. A lack of deposition by the precursor alone, or a window's upper end, is therefore no sign that it's stable. In the other limit, if its carbon can also become graphite with no barrier, which may be too easy, the precursor alone first goes on depositing at 225 °C in rev-vdW-DF2.", "rev-vdW-DF2": 498.0, "r²SCAN+rVV10": 523.0, "optB88-vdW": 448.0, "RPBE": 473.0}, {"member": "Rh(CH2CHCH2)(CO)2", "note": "With shared crowding, 498 K. The precursor's carbon has no sink in the model's main runs, so any that stays shuts the face, and limits the growth by assumption. A lack of deposition by the precursor alone, or a window's upper end, is therefore no sign that it's stable. Near or below the simulated amounts of C* and O*, DFT's layers rebuild the face or react, so their saturation is unsure, and a real face may go on reacting.", "rev-vdW-DF2": 448.0, "r²SCAN+rVV10": 448.0, "optB88-vdW": 448.0, "RPBE": 473.0}, {"member": "Rh(CH2CHCH2)3", "note": "With shared crowding, 498 K. As the precursor lands, a ligand already lets go of much of its hold on the metal, so its binding includes that, and its first barriers aren't those of the whole molecule. Whether a search finds such a form is partly chance, and can make similar precursors' binding differ by over 2 eV. The precursor's carbon has no sink in the model's main runs, so any that stays shuts the face, and limits the growth by assumption. A lack of deposition by the precursor alone, or a window's upper end, is therefore no sign that it's stable. In the other limit, if its carbon can also become graphite with no barrier, which may be too easy, the precursor alone first goes on depositing at 200 °C in rev-vdW-DF2. Near or below the simulated amounts of C*, DFT's layers rebuild the face or react, so their saturation is unsure, and a real face may go on reacting.", "rev-vdW-DF2": 473.0, "r²SCAN+rVV10": 473.0, "optB88-vdW": 473.0, "RPBE": 473.0}, {"member": "Rh(CH2CHCHCH2)Cp", "note": "As the precursor lands, a ligand already lets go of much of its hold on the metal, so its binding includes that, and its first barriers aren't those of the whole molecule. Whether a search finds such a form is partly chance, and can make similar precursors' binding differ by over 2 eV. The precursor's carbon has no sink in the model's main runs, so any that stays shuts the face, and limits the growth by assumption. A lack of deposition by the precursor alone, or a window's upper end, is therefore no sign that it's stable. In the other limit, if its carbon can also become graphite with no barrier, which may be too easy, the precursor alone first goes on depositing at 275 °C in rev-vdW-DF2.", "rev-vdW-DF2": 548.0, "r²SCAN+rVV10": 623.0, "optB88-vdW": 473.0, "RPBE": 473.0}, {"member": "Rh(EtCp)(chd)", "note": "No temperature can be given in RPBE. With shared crowding, 573 K. The precursor's carbon has no sink in the model's main runs, so any that stays shuts the face, and limits the growth by assumption. A lack of deposition by the precursor alone, or a window's upper end, is therefore no sign that it's stable. In the other limit, if its carbon can also become graphite with no barrier, which may be too easy, the precursor alone first goes on depositing at 275 °C in rev-vdW-DF2.", "rev-vdW-DF2": 548.0, "r²SCAN+rVV10": 598.0, "optB88-vdW": 548.0}, {"member": "Rh(EtCp)(cod)", "note": "No temperature can be given in RPBE. With shared crowding, 573 K. The precursor's carbon has no sink in the model's main runs, so any that stays shuts the face, and limits the growth by assumption. A lack of deposition by the precursor alone, or a window's upper end, is therefore no sign that it's stable. In the other limit, if its carbon can also become graphite with no barrier, which may be too easy, the precursor alone first goes on depositing at 275 °C in rev-vdW-DF2.", "rev-vdW-DF2": 548.0, "r²SCAN+rVV10": 598.0, "optB88-vdW": 548.0}, {"member": "Rh(MeCp)(chd)", "note": "No temperature can be given in RPBE. The precursor's carbon has no sink in the model's main runs, so any that stays shuts the face, and limits the growth by assumption. A lack of deposition by the precursor alone, or a window's upper end, is therefore no sign that it's stable. In the other limit, if its carbon can also become graphite with no barrier, which may be too easy, the precursor alone first goes on depositing at 275 °C in rev-vdW-DF2.", "rev-vdW-DF2": 548.0, "r²SCAN+rVV10": 573.0, "optB88-vdW": 548.0}, {"member": "Rh(acac)(CO)2", "note": "The precursor's carbon has no sink in the model's main runs, so any that stays shuts the face, and limits the growth by assumption. A lack of deposition by the precursor alone, or a window's upper end, is therefore no sign that it's stable. In the other limit, if its carbon can also become graphite with no barrier, which may be too easy, the precursor alone first goes on depositing at 125 °C in rev-vdW-DF2. Near or below the simulated amounts of C* and O*, DFT's layers rebuild the face or react, so their saturation is unsure, and a real face may go on reacting.", "rev-vdW-DF2": 398.0, "r²SCAN+rVV10": 448.0, "optB88-vdW": 448.0, "RPBE": 398.0}, {"member": "Rh(acac)(cod)", "note": "No temperature can be given in RPBE. The precursor's carbon has no sink in the model's main runs, so any that stays shuts the face, and limits the growth by assumption. A lack of deposition by the precursor alone, or a window's upper end, is therefore no sign that it's stable. In the other limit, if its carbon can also become graphite with no barrier, which may be too easy, the precursor alone first goes on depositing at 275 °C in rev-vdW-DF2. Near or below the simulated amounts of O*, DFT's layers rebuild the face or react, so their saturation is unsure, and a real face may go on reacting.", "rev-vdW-DF2": 548.0, "r²SCAN+rVV10": 598.0, "optB88-vdW": 548.0}, {"member": "Rh(acac)3", "note": "No temperature can be given in RPBE. The precursor's carbon has no sink in the model's main runs, so any that stays shuts the face, and limits the growth by assumption. A lack of deposition by the precursor alone, or a window's upper end, is therefore no sign that it's stable. In the other limit, if its carbon can also become graphite with no barrier, which may be too easy, the precursor alone first goes on depositing at 225 °C in rev-vdW-DF2. Near or below the simulated amounts of O*, DFT's layers rebuild the face or react, so their saturation is unsure, and a real face may go on reacting.", "rev-vdW-DF2": 498.0, "r²SCAN+rVV10": 523.0, "optB88-vdW": 473.0}, {"member": "Rh(cod)Cp", "note": "No temperature can be given in RPBE. The precursor's carbon has no sink in the model's main runs, so any that stays shuts the face, and limits the growth by assumption. A lack of deposition by the precursor alone, or a window's upper end, is therefore no sign that it's stable. In the other limit, if its carbon can also become graphite with no barrier, which may be too easy, the precursor alone first goes on depositing at 275 °C in rev-vdW-DF2.", "rev-vdW-DF2": 548.0, "r²SCAN+rVV10": 598.0, "optB88-vdW": 573.0}, {"member": "Rh(hfac)(CO)2", "note": "No temperature can be given in rev-vdW-DF2, r²SCAN+rVV10, optB88-vdW and RPBE. The precursor's carbon has no sink in the model's main runs, so any that stays shuts the face, and limits the growth by assumption. A lack of deposition by the precursor alone, or a window's upper end, is therefore no sign that it's stable. In the other limit, if its carbon can also become graphite with no barrier, which may be too easy, the precursor alone still stops up to 650 °C in rev-vdW-DF2. Other residues, or fragments that don't reach bare C, can still shut the face, so that is no sign of stability either. Near or below the simulated amounts of O*, DFT's layers rebuild the face or react, so their saturation is unsure, and a real face may go on reacting."}, {"member": "RhCp(CO)2", "note": "As the precursor lands, a ligand already lets go of much of its hold on the metal, so its binding includes that, and its first barriers aren't those of the whole molecule. Whether a search finds such a form is partly chance, and can make similar precursors' binding differ by over 2 eV. The precursor's carbon has no sink in the model's main runs, so any that stays shuts the face, and limits the growth by assumption. A lack of deposition by the precursor alone, or a window's upper end, is therefore no sign that it's stable. In the other limit, if its carbon can also become graphite with no barrier, which may be too easy, the precursor alone first goes on depositing at 250 °C in rev-vdW-DF2. Near or below the simulated amounts of O*, DFT's layers rebuild the face or react, so their saturation is unsure, and a real face may go on reacting.", "rev-vdW-DF2": 523.0, "r²SCAN+rVV10": 548.0, "optB88-vdW": 498.0, "RPBE": 498.0}, {"member": "[RhCl(CO)2]2", "note": "The precursor's carbon has no sink in the model's main runs, so any that stays shuts the face, and limits the growth by assumption. A lack of deposition by the precursor alone, or a window's upper end, is therefore no sign that it's stable. In the other limit, if its carbon can also become graphite with no barrier, which may be too easy, the precursor alone first goes on depositing at 200 °C in rev-vdW-DF2. RhCl3 (which is assumed to be as volatile as RhI3) leaves as fast as its vapour pressure in the model allows at 475 to 575 °C in rev-vdW-DF2; 550 to 650 °C in r²SCAN+rVV10; 525 to 650 °C in optB88-vdW. That rate is an upper bound, and the pressure can be several powers of ten off, so any etching, onset or end of growth there is unsure. Near or below the simulated amounts of O*, DFT's layers rebuild the face or react, so their saturation is unsure, and a real face may go on reacting.", "rev-vdW-DF2": 473.0, "r²SCAN+rVV10": 548.0, "optB88-vdW": 473.0, "RPBE": 448.0}], "agreement": {"margin": 25.0, "all methods but RPBE": {"on_each_member's_sign": {"agree": 14, "disagree": 0}, "on_each_pair's_order": {"agree": 39, "disagree": 1, "too_close_to_tell": 51}}, "all methods": {"on_each_member's_sign": {"agree": 14, "disagree": 0}, "on_each_pair's_order": {"agree": 38, "disagree": 1, "too_close_to_tell": 52}}, "r²SCAN+rVV10 against rev-vdW-DF2": {"on_each_member's_sign": {"agree": 14, "disagree": 0}, "on_each_pair's_order": {"agree": 52, "disagree": 0, "too_close_to_tell": 39}, "mean_difference": 37.5, "mean_absolute_difference_as_percent_of_the_mean_size": 7.4, "mean_absolute_difference_in_changes_between_members_as_percent_of_their_mean_size": 48.3}, "optB88-vdW against rev-vdW-DF2": {"on_each_member's_sign": {"agree": 14, "disagree": 0}, "on_each_pair's_order": {"agree": 40, "disagree": 0, "too_close_to_tell": 51}, "mean_difference": -8.93, "mean_absolute_difference_as_percent_of_the_mean_size": 3.9, "mean_absolute_difference_in_changes_between_members_as_percent_of_their_mean_size": 59.2}, "RPBE against rev-vdW-DF2": {"on_each_member's_sign": {"agree": 7, "disagree": 0}, "on_each_pair's_order": {"agree": 7, "disagree": 0, "too_close_to_tell": 14}, "mean_difference": -17.9, "mean_absolute_difference_as_percent_of_the_mean_size": 5.2, "mean_absolute_difference_in_changes_between_members_as_percent_of_their_mean_size": 60.0}}}, {"quantity": "the width of the film's window of self-limited growth up to 400 °C, in K (25 for each temperature in it)", "methods_and_checks": ["Our own mean-field simulations of thermal ALD on one face of the film, every 25 °C from 50 to 650 °C, with rate constants from plane-wave DFT: rev-vdW-DF2's structures and vibrations, and each functional's single points. The model has only the film's own surface and buries free carbon only where a quantity says so, so it can miss the decomposition that ends a real window. It assumes that by-products never return, so that an uphill cycle can run, that a dose of Si or B limits itself, and that just one layer of a compound film can react in a cycle, and mixes freely. It also assumes that H and a co-reactant's own species don't crowd the precursor's, though in DFT's layers they do. Many windows rest on that, so a note gives rev-vdW-DF2's value with shared crowding where it differs. Each cycle has its own list of steps, whose choice can change a carbon-bearing precursor's growth hundreds of times, and decide whether there is any. A full layer can jam, since a step's products need their whole size in it, which can give a false lack of growth. Growth can be very sensitive to those sizes: making one residue 7% smaller cut one cycle's a hundredfold, and giving fragments that differ only in H their own sizes, in place of one, moved some onsets by over 200 K, in several functionals alike. Growth counts as the film's where it's near its composition, the precursor doesn't go on depositing with its residues, and no one foreign solid stays favoured, with over one atom a nm² of its foreign elements on the face, through all the doses (in unlimited growth, the precursor's) of the last cycle, or of most of the last ones where they swing. One usually is after some dose, so a real film may be impure. Growth doesn't count as self-limited where a longer dose of the precursor, or of a co-reactant with Al or Zn, was found to raise the deposit steeply, to several layers. All four functionals put every checked deposition from a halide, a carbonyl or RuO4 too far uphill, by about half of its enthalpy's mean size, so a lack of growth, or etching, may be false even where they agree. This model missed our pass mark against published processes (70% of each outcome right, and temperatures within 50 K, better than guessing their median and 75% in order). So did an earlier version, whose cases guided its changes. It ran at its own doses, on flat faces, and is fitted to no case, but wasn't built blind to any. Growth counted, self-limited or not, at any temperature that the paper tried, unless one foreign solid stayed favoured. The figures are rev-vdW-DF2's. Its new cases are too few for a pass. Of 6 processes that grew the metal, it grew it in 3, but all of those are just old cases with one more dose. In 6 that grew an oxide or a nitride, it grew no metal, but nothing else either. For 7 precursors, its temperatures of decomposition were a mean 219 K from the published ones (42% of the absolute temperature; +162 K with its sign), or 120 K (23%; +40 K) if their carbon can become graphite, against 85 K for guessing their median. Many of the published ones are only upper bounds, and one is disputed. On the old cases, which are no test of the changes, it grew the metal in 19 of the 24 that did (RPBE in 4, and rev-vdW-DF2 in 2 if every adsorbate crowds every other), and wrongly in 3 of the 11 that didn't. It was off by 78 K (16%; +58 K) in 18 lowest reported temperatures of growth, against 47 K for guessing, and by 267 K (50%; +255 K) in 8 of decomposition, or 126 K (24%; +37 K) with graphite, against 86 K. Temperatures outside 50 to 650 °C count as those ends, and without graphite 9 of the 15 precursors didn't decompose below 650 °C. Most of the processes that grew the metal burn the ligands of Ru, Rh or Ir, and none confirms the model's growth from a chloride, or of a silicide or an aluminide. The model also missed our pass mark on published processes for Co, Cu, Ni, Pt, W and four nitrides, with no silicide or aluminide among them. They were listed beforehand, but the model was then changed after runs on closely related cycles, and a few weren't calculated. In rev-vdW-DF2 it grew the metal in 13 of 15 that did (7 if every adsorbate crowds every other, and 4 in RPBE), though two of those were only a Cu precursor's own decomposition. The count stayed at 13 until more of nitrogen's steps were added, which made it 14, but that came after these results had been seen, so the gain is no test. It grew the metal in just 2 of 12 more that had been set aside as poorer tests. It grew a conducting nitride in 2 of 10 that did, and only from 450 °C. Of 28 that gave an oxide, another nitride or nothing, it wrongly grew the conductor in 11 (4 with that crowding), and nothing in 14. With O₂ or O₃ as the only co-reactant, all 12 processes of Co, Cu, Ni and W really gave oxides, but it gave the metal in 7. It was off by a mean 122 K (23% of the absolute temperature; +89 K with its sign) in 11 lowest reported temperatures of growth, most of all on the nitrides, against 79 K for guessing their median. In 11 temperatures of decomposition, many only bounds and none on Cu or Ni, it was off by 264 K (51%; +264 K), or 135 K (26%; +84 K) with graphite, against 66 K. Those figures count as 650 °C the 2 that didn't grow below that, and the 7 that didn't decompose (1 with graphite)."], "members": [{"member": "Rh(C2H4)2(acac)", "note": "With shared crowding, 0 K. The precursor's own deposition leaves 0 K of rev-vdW-DF2's window if its carbon can also become graphite with no barrier. At 325 °C rev-vdW-DF2 favours solid C after Rh(C2H4)2(acac), by 0.66 eV an atom. The model keeps such atoms on top, for another dose to remove, so a real film may be less pure, or that solid. The precursor's carbon has no sink in the model's main runs, so any that stays shuts the face, and limits the growth by assumption. A lack of deposition by the precursor alone, or a window's upper end, is therefore no sign that it's stable. Near or below the simulated amounts of O*, DFT's layers rebuild the face or react, so their saturation is unsure, and a real face may go on reacting.", "rev-vdW-DF2": 200.0, "optB88-vdW": 225.0, "RPBE": 0.0}, {"member": "Rh(C2H4)2Cp", "note": "With shared crowding, 0 K. The precursor's own deposition leaves 25 K of rev-vdW-DF2's window if its carbon can also become graphite with no barrier. At 325 °C rev-vdW-DF2 favours solid C after Rh(C2H4)2Cp, by 0.68 eV an atom. The model keeps such atoms on top, for another dose to remove, so a real film may be less pure, or that solid. As the precursor lands, a ligand already lets go of much of its hold on the metal, so its binding includes that, and its first barriers aren't those of the whole molecule. Whether a search finds such a form is partly chance, and can make similar precursors' binding differ by over 2 eV. The precursor's carbon has no sink in the model's main runs, so any that stays shuts the face, and limits the growth by assumption. A lack of deposition by the precursor alone, or a window's upper end, is therefore no sign that it's stable. In the other limit, if its carbon can also become graphite with no barrier, which may be too easy, the precursor alone first goes on depositing at 225 °C in rev-vdW-DF2. Near or below the simulated amounts of O*, DFT's layers rebuild the face or react, so their saturation is unsure, and a real face may go on reacting.", "rev-vdW-DF2": 200.0, "optB88-vdW": 225.0, "RPBE": 125.0}, {"member": "Rh(CH2CHCH2)(CO)2", "note": "With shared crowding, 0 K. The precursor's own deposition leaves 0 K of rev-vdW-DF2's window if its carbon can also become graphite with no barrier. At 325 °C rev-vdW-DF2 favours solid C after Rh(CH2CHCH2)(CO)2, by 0.94 eV an atom. The model keeps such atoms on top, for another dose to remove, so a real film may be less pure, or that solid. The precursor's carbon has no sink in the model's main runs, so any that stays shuts the face, and limits the growth by assumption. A lack of deposition by the precursor alone, or a window's upper end, is therefore no sign that it's stable. Near or below the simulated amounts of C* and O*, DFT's layers rebuild the face or react, so their saturation is unsure, and a real face may go on reacting.", "rev-vdW-DF2": 200.0, "r²SCAN+rVV10": 150.0, "optB88-vdW": 200.0, "RPBE": 125.0}, {"member": "Rh(CH2CHCH2)3", "note": "With shared crowding, 0 K. The precursor's own deposition leaves 0 K of rev-vdW-DF2's window if its carbon can also become graphite with no barrier. At 325 °C rev-vdW-DF2 favours solid C after Rh(CH2CHCH2)3, by 0.73 eV an atom. The model keeps such atoms on top, for another dose to remove, so a real film may be less pure, or that solid. As the precursor lands, a ligand already lets go of much of its hold on the metal, so its binding includes that, and its first barriers aren't those of the whole molecule. Whether a search finds such a form is partly chance, and can make similar precursors' binding differ by over 2 eV. The precursor's carbon has no sink in the model's main runs, so any that stays shuts the face, and limits the growth by assumption. A lack of deposition by the precursor alone, or a window's upper end, is therefore no sign that it's stable. In the other limit, if its carbon can also become graphite with no barrier, which may be too easy, the precursor alone first goes on depositing at 200 °C in rev-vdW-DF2. Near or below the simulated amounts of C* and O*, DFT's layers rebuild the face or react, so their saturation is unsure, and a real face may go on reacting.", "rev-vdW-DF2": 200.0, "r²SCAN+rVV10": 150.0, "optB88-vdW": 200.0, "RPBE": 125.0}, {"member": "Rh(CH2CHCHCH2)Cp", "note": "With shared crowding, 0 K. The precursor's own deposition leaves 50 K of rev-vdW-DF2's window if its carbon can also become graphite with no barrier. At 325 °C rev-vdW-DF2 favours solid C after Rh(CH2CHCHCH2)Cp, by 0.74 eV an atom. The model keeps such atoms on top, for another dose to remove, so a real film may be less pure, or that solid. As the precursor lands, a ligand already lets go of much of its hold on the metal, so its binding includes that, and its first barriers aren't those of the whole molecule. Whether a search finds such a form is partly chance, and can make similar precursors' binding differ by over 2 eV. The precursor's carbon has no sink in the model's main runs, so any that stays shuts the face, and limits the growth by assumption. A lack of deposition by the precursor alone, or a window's upper end, is therefore no sign that it's stable. In the other limit, if its carbon can also become graphite with no barrier, which may be too easy, the precursor alone first goes on depositing at 275 °C in rev-vdW-DF2. Near or below the simulated amounts of O*, DFT's layers rebuild the face or react, so their saturation is unsure, and a real face may go on reacting.", "rev-vdW-DF2": 200.0, "r²SCAN+rVV10": 150.0, "optB88-vdW": 200.0, "RPBE": 125.0}, {"member": "Rh(EtCp)(chd)", "note": "With shared crowding, 0 K. The precursor's own deposition leaves 50 K of rev-vdW-DF2's window if its carbon can also become graphite with no barrier. At 325 °C rev-vdW-DF2 favours solid C after Rh(EtCp)(chd), by 0.63 eV an atom. The model keeps such atoms on top, for another dose to remove, so a real film may be less pure, or that solid. The precursor's carbon has no sink in the model's main runs, so any that stays shuts the face, and limits the growth by assumption. A lack of deposition by the precursor alone, or a window's upper end, is therefore no sign that it's stable. In the other limit, if its carbon can also become graphite with no barrier, which may be too easy, the precursor alone first goes on depositing at 275 °C in rev-vdW-DF2. Near or below the simulated amounts of O*, DFT's layers rebuild the face or react, so their saturation is unsure, and a real face may go on reacting.", "rev-vdW-DF2": 200.0, "r²SCAN+rVV10": 150.0, "optB88-vdW": 200.0, "RPBE": 0.0}, {"member": "Rh(EtCp)(cod)", "note": "With shared crowding, 0 K. The precursor's own deposition leaves 25 K of rev-vdW-DF2's window if its carbon can also become graphite with no barrier. At 325 °C rev-vdW-DF2 favours solid C after Rh(EtCp)(cod), by 0.80 eV an atom. The model keeps such atoms on top, for another dose to remove, so a real film may be less pure, or that solid. The precursor's carbon has no sink in the model's main runs, so any that stays shuts the face, and limits the growth by assumption. A lack of deposition by the precursor alone, or a window's upper end, is therefore no sign that it's stable. In the other limit, if its carbon can also become graphite with no barrier, which may be too easy, the precursor alone first goes on depositing at 275 °C in rev-vdW-DF2. Near or below the simulated amounts of O*, DFT's layers rebuild the face or react, so their saturation is unsure, and a real face may go on reacting.", "r²SCAN+rVV10": 150.0, "optB88-vdW": 200.0, "RPBE": 0.0}, {"member": "Rh(MeCp)(chd)", "note": "With shared crowding, 0 K. The precursor's own deposition leaves 50 K of rev-vdW-DF2's window if its carbon can also become graphite with no barrier. At 325 °C rev-vdW-DF2 favours solid C after Rh(MeCp)(chd), by 0.63 eV an atom. The model keeps such atoms on top, for another dose to remove, so a real film may be less pure, or that solid. The precursor's carbon has no sink in the model's main runs, so any that stays shuts the face, and limits the growth by assumption. A lack of deposition by the precursor alone, or a window's upper end, is therefore no sign that it's stable. In the other limit, if its carbon can also become graphite with no barrier, which may be too easy, the precursor alone first goes on depositing at 275 °C in rev-vdW-DF2. Near or below the simulated amounts of O*, DFT's layers rebuild the face or react, so their saturation is unsure, and a real face may go on reacting.", "rev-vdW-DF2": 200.0, "r²SCAN+rVV10": 150.0, "optB88-vdW": 200.0, "RPBE": 0.0}, {"member": "Rh(acac)(CO)2", "note": "With shared crowding, 0 K. The precursor's own deposition leaves 0 K of rev-vdW-DF2's window if its carbon can also become graphite with no barrier. At 325 °C rev-vdW-DF2 favours solid C after Rh(acac)(CO)2, by 0.77 eV an atom. The model keeps such atoms on top, for another dose to remove, so a real film may be less pure, or that solid. The precursor's carbon has no sink in the model's main runs, so any that stays shuts the face, and limits the growth by assumption. A lack of deposition by the precursor alone, or a window's upper end, is therefore no sign that it's stable. In the other limit, if its carbon can also become graphite with no barrier, which may be too easy, the precursor alone first goes on depositing at 125 °C in rev-vdW-DF2. Near or below the simulated amounts of C* and O*, DFT's layers rebuild the face or react, so their saturation is unsure, and a real face may go on reacting.", "rev-vdW-DF2": 200.0, "optB88-vdW": 225.0, "RPBE": 150.0}, {"member": "Rh(acac)(cod)", "note": "With shared crowding, 0 K. The precursor's own deposition leaves 25 K of rev-vdW-DF2's window if its carbon can also become graphite with no barrier. At 325 °C rev-vdW-DF2 favours solid C after Rh(acac)(cod), by 0.65 eV an atom. The model keeps such atoms on top, for another dose to remove, so a real film may be less pure, or that solid. The precursor's carbon has no sink in the model's main runs, so any that stays shuts the face, and limits the growth by assumption. A lack of deposition by the precursor alone, or a window's upper end, is therefore no sign that it's stable. In the other limit, if its carbon can also become graphite with no barrier, which may be too easy, the precursor alone first goes on depositing at 275 °C in rev-vdW-DF2. Near or below the simulated amounts of O*, DFT's layers rebuild the face or react, so their saturation is unsure, and a real face may go on reacting.", "r²SCAN+rVV10": 150.0, "optB88-vdW": 200.0, "RPBE": 0.0}, {"member": "Rh(acac)3", "note": "With shared crowding, 0 K. The precursor's own deposition leaves 0 K of rev-vdW-DF2's window if its carbon can also become graphite with no barrier. At 325 °C rev-vdW-DF2 favours solid C after Rh(acac)3, by 0.66 eV an atom. The model keeps such atoms on top, for another dose to remove, so a real film may be less pure, or that solid. The precursor's carbon has no sink in the model's main runs, so any that stays shuts the face, and limits the growth by assumption. A lack of deposition by the precursor alone, or a window's upper end, is therefore no sign that it's stable. In the other limit, if its carbon can also become graphite with no barrier, which may be too easy, the precursor alone first goes on depositing at 225 °C in rev-vdW-DF2. Near or below the simulated amounts of O*, DFT's layers rebuild the face or react, so their saturation is unsure, and a real face may go on reacting.", "rev-vdW-DF2": 200.0, "optB88-vdW": 225.0, "RPBE": 0.0}, {"member": "Rh(cod)Cp", "note": "With shared crowding, 0 K. The precursor's own deposition leaves 25 K of rev-vdW-DF2's window if its carbon can also become graphite with no barrier. At 325 °C rev-vdW-DF2 favours solid C after Rh(cod)Cp, by 0.71 eV an atom. The model keeps such atoms on top, for another dose to remove, so a real film may be less pure, or that solid. The precursor's carbon has no sink in the model's main runs, so any that stays shuts the face, and limits the growth by assumption. A lack of deposition by the precursor alone, or a window's upper end, is therefore no sign that it's stable. In the other limit, if its carbon can also become graphite with no barrier, which may be too easy, the precursor alone first goes on depositing at 275 °C in rev-vdW-DF2. Near or below the simulated amounts of O*, DFT's layers rebuild the face or react, so their saturation is unsure, and a real face may go on reacting.", "r²SCAN+rVV10": 125.0, "optB88-vdW": 200.0, "RPBE": 0.0}, {"member": "Rh(hfac)(CO)2", "note": "The precursor's carbon has no sink in the model's main runs, so any that stays shuts the face, and limits the growth by assumption. A lack of deposition by the precursor alone, or a window's upper end, is therefore no sign that it's stable. In the other limit, if its carbon can also become graphite with no barrier, which may be too easy, the precursor alone still stops up to 650 °C in rev-vdW-DF2. Other residues, or fragments that don't reach bare C, can still shut the face, so that is no sign of stability either. Near or below the simulated amounts of O*, DFT's layers rebuild the face or react, so their saturation is unsure, and a real face may go on reacting.", "rev-vdW-DF2": 200.0, "r²SCAN+rVV10": 200.0, "optB88-vdW": 225.0, "RPBE": 125.0}, {"member": "RhCp(CO)2", "note": "With shared crowding, 0 K. The precursor's own deposition leaves 25 K of rev-vdW-DF2's window if its carbon can also become graphite with no barrier. At 325 °C rev-vdW-DF2 favours solid C after RhCp(CO)2, by 0.81 eV an atom. The model keeps such atoms on top, for another dose to remove, so a real film may be less pure, or that solid. As the precursor lands, a ligand already lets go of much of its hold on the metal, so its binding includes that, and its first barriers aren't those of the whole molecule. Whether a search finds such a form is partly chance, and can make similar precursors' binding differ by over 2 eV. The precursor's carbon has no sink in the model's main runs, so any that stays shuts the face, and limits the growth by assumption. A lack of deposition by the precursor alone, or a window's upper end, is therefore no sign that it's stable. In the other limit, if its carbon can also become graphite with no barrier, which may be too easy, the precursor alone first goes on depositing at 250 °C in rev-vdW-DF2. Near or below the simulated amounts of O*, DFT's layers rebuild the face or react, so their saturation is unsure, and a real face may go on reacting.", "rev-vdW-DF2": 200.0, "r²SCAN+rVV10": 200.0, "optB88-vdW": 200.0, "RPBE": 125.0}, {"member": "[RhCl(CO)2]2", "note": "With shared crowding, 0 K. The precursor's carbon has no sink in the model's main runs, so any that stays shuts the face, and limits the growth by assumption. A lack of deposition by the precursor alone, or a window's upper end, is therefore no sign that it's stable. In the other limit, if its carbon can also become graphite with no barrier, which may be too easy, the precursor alone first goes on depositing at 200 °C in rev-vdW-DF2. RhCl3 (which is assumed to be as volatile as RhI3) leaves as fast as its vapour pressure in the model allows at 475 to 575 °C in rev-vdW-DF2; 550 to 650 °C in r²SCAN+rVV10; 525 to 650 °C in optB88-vdW. That rate is an upper bound, and the pressure can be several powers of ten off, so any etching, onset or end of growth there is unsure. Near or below the simulated amounts of O*, DFT's layers rebuild the face or react, so their saturation is unsure, and a real face may go on reacting.", "RPBE": 0.0}, {"member": "[RhCl(PF3)2]2", "note": "Near or below the simulated amounts of O*, DFT's layers rebuild the face or react, so their saturation is unsure, and a real face may go on reacting.", "rev-vdW-DF2": 0.0, "r²SCAN+rVV10": 0.0, "optB88-vdW": 0.0}]}]}